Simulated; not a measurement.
{"property": "local vibrational modes of a defect", "host": "orthorhombic Si₂N₂O", "formula": "Si2N2O", "defect": "F on a site of O paired with a vacancy of O", "symbol": "F_O–v_O", "charge": "+1", "space_group_of_the_host": "Cmc2_1", "series": ["Local modes of F on a site of O paired with another defect, in orthorhombic Si₂N₂O", "Local modes of F_O–v_O in orthorhombic Si₂N₂O, by charge", "Local modes of F_O–v_O(+1) across hosts"], "method": "Every value is calculated by DFT, and not measured, in the plane-wave PAW program VASP 6.6.1, and is in the meta-GGA r²SCAN unless it's under another method's name. The cell has 80 sites, on the lattice of r²SCAN in our DFT code, with one mean-value k-point, a cutoff of 500 eV and the PAW files F_GW_new, N_GW_new, O_GW_new and Si. Its charge has a uniform background, and its forces no correction for that. Each run began with a rough one in PBEsol, from neutral atoms, whose mismatch in charge can set off a BRMIX warning there. The form and spin that it starts from were the lowest at this charge in HSE06, in a search of many sites, shapes and spins in our DFT code, on an earlier build, in which this charge is stable for some Fermi levels. That leaves out states whose carrier spreads into the host's bands. Such a search misses a lower form in about 4% of cases. r²SCAN relaxed that start, and moved the light atom (F#1) by ±0.02 Å along three axes. The other force constants began as the perfect supercell's in r²SCAN, with guessed springs for new bonds. Those that a local mode needs were then calculated, by further moves along it, until at least 95% of it lay along calculated moves. That analysis is by our own code. To compare methods, the screened hybrid HSE06 and the GGAs PBEsol and RPBE were each set to relax the defect in that cell, and to move one light atom there along its stiffest axis. All keep that one lattice. Each method's own would change its values. There is no dispersion term, spin–orbit coupling, temperature or zero-point expansion of the lattice.", "lab_check": "For modes of heavier atoms, r²SCAN passed a check against 45 measured lines in semiconductors, with none in an oxide. It found no mode for one. Its harmonic values of the rest were 2.0% off on average and 9% at worst, and its changes between defects in one host were 8% off, with the right sign in 269 of the 270 that were over 3%. HSE06 was about 2% off, and PBEsol and RPBE 3 to 4% too low. Over both H and heavier atoms, 45 isotope shifts were 4.6% off. Most of the measured lines were read in abstracts, reviews and tables, and no mode in a gap of the host's bands was among them.", "known_error": "In 95 defects in oxides, nitrides and other crystals with wide gaps, a cell of about twice this size changed local modes by 0.5% on average and 2.6% at most, but for one that relaxed otherwise. A 2×2×2 k-mesh changed those of about 120 defects by 0.2% on average and 3% at most. Harder PAW files at 950 eV changed 115 defects' modes by 0.5% on average and 7% at most. Moving every atom changed three defects' by at most 0.2%. A mode near a band's edge can count as local in one cell and not in another, and one can be missed if it's weakly localised, above all in a gap, or if it lies mostly on a displaced neighbour. Under 1,000 cm⁻¹ HSE06's values, which come from its forces, are now and then rough. ", "definitions": "A local mode here lies outside the perfect crystal's phonon bands (over 1% above their top, or in a gap and 2.5% clear of them), and has at least 30% of its kinetic energy on the light atoms and their neighbours. The defect's other atoms may have modes of their own, which are given apart, and only where they were calculated and lie over 2% above the bands. The point group is that of the atoms within about 3 Å of the defect, to 0.05 Å. Modes that it makes degenerate are given as one, at their mean, since the cell's shape and its k-points can split them, and can lower the point group too. Wavenumbers are harmonic unless they're called anharmonic, and are for each element's commonest isotope. Whether a mode shows in infrared absorption or Raman scattering isn't calculated. A light atom's force constants and own wavenumbers are with every other atom held, along its three principal axes, and aren't lines of a spectrum. Its quartiles are those of the wavenumbers among which its kinetic energy along that axis is shared once all atoms move. Inside the host's bands these are rough, since they rest mostly on the perfect crystal's force constants, and are no sharp lines. A small v is a vacancy.", "structure_in_r²SCAN": {"shape": "One F lies on a 2-fold site of O, with 2 Si at 1.79 Å. A 2-fold site of O is empty, 4.06 Å from the F. Of the host's other atoms, these have drawn together: Si–Si from 3.14 to 2.63 Å.", "point_group": "C1, but within 0.15 Å of Cs", "atoms_Å": {"F#1": "0.000 0.000 0.000", "Si#2": "-1.744 0.304 -0.256", "Si#3": "1.747 0.302 -0.260"}, "largest_force_left_eV/Å": 0.006}, "electrons_in_r²SCAN": {"net_spin_μB": 0, "least_gap_within_one_spin_at_the_k_point_eV": 5.2, "energies_of_other_net_spins_above_it_unrelaxed_eV": {"2 μB": 4.66}}, "top_of_the_host's_phonon_bands_in_r²SCAN": "1209 cm⁻¹, from the force constants of a perfect cell of 160 sites. Those lack the long-range field of the longest longitudinal optical waves, which may lie higher, or in a gap. Without that field a gap among the optical bands can also close, and a mode in it then isn't listed.", "local_modes": "In r²SCAN none was found about F#1, whose motion is shared among the host's own modes, or only weakly localised.", "light_atoms_in_r²SCAN": [{"atom": "F#1", "neighbours_Å": {"Si#2": 1.788, "Si#3": 1.791}, "angle_between_them_°": 154, "principal_axes": [{"axis": "-1.00 0.02 0.00", "force_constant_eV/Å²": 14.7, "own_wavenumber_cm⁻¹": 459, "quartiles_cm⁻¹": [420, 470, 480]}, {"axis": "0.01 0.82 -0.58", "force_constant_eV/Å²": 5.02, "own_wavenumber_cm⁻¹": 268, "quartiles_cm⁻¹": [180, 230, 290]}, {"axis": "0.01 0.58 0.82", "force_constant_eV/Å²": 3.82, "own_wavenumber_cm⁻¹": 234, "quartiles_cm⁻¹": [190, 210, 230]}]}], "own_wavenumber_of_F#1_along_its_stiffest_axis": {"by_method_cm⁻¹": {"r²SCAN": 459, "HSE06": 453, "PBEsol": 456, "RPBE": 446}, "methods'_range_as_%_of_their_mean": 2.9}, "bonds_by_method_Å": {"mean from F#1 to Si#2 and Si#3": {"r²SCAN": 1.79, "HSE06": 1.789, "PBEsol": 1.793, "RPBE": 1.807}}, "host_crystal": {"primitive_cell_Å": ["0.0000 0.0000 4.8559", "4.4423 2.7505 0.0000", "-4.4423 2.7505 0.0000"], "supercell_matrices": {"80 sites": [[0, 2, 0], [1, -1, -2], [-2, 1, 0]]}}, "run_times": ["r²SCAN relaxation, force constants and local modes, in VASP, in the small cell (79 atoms): 891 s on 16 vCPUs (AMD EPYC).", "HSE06 relaxation and displacements, in VASP, in the small cell (79 atoms): 834 s on 32 vCPUs (AMD EPYC).", "PBEsol relaxation and displacements, in VASP, in the small cell (79 atoms): 251 s on 16 vCPUs (AMD EPYC).", "RPBE relaxation and displacements, in VASP, in the small cell (79 atoms): 535 s on 16 vCPUs (AMD EPYC).", "r²SCAN single point at another spin, in VASP, in the small cell (79 atoms): 181 s on 16 vCPUs (AMD EPYC)."]}